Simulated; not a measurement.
{"material": "amorphous Ge₃₇Se₄₄.₁Te₁₈.₉", "family": "chalcogenide glasses", "design": {"Ge": 37, "As": 0, "Sb": 0, "Si": 0, "Ga": 0, "chalcogens": {"Se": 70, "Te": 30}}, "nominal_atomic_percent": {"Ge": 37, "Se": 44.1, "Te": 18.9}, "method": "One small cell of this glass, which a learned potential quenched from the melt. r²SCAN-D3 in the DFT code relaxed the atoms without spin, in a cell whose volume the potential had set, and HSE06 was run on the result. A gap lies between a cell's highest filled and lowest empty levels at Γ. The gap without tail states leaves about four orbitals per hundred atoms out of each band. The formation energy is from the elements' crystals, with no correction. The quench is many orders of magnitude faster than any real melt's, and the glass has no hydrogen or pores, so a deposited film may be denser or lighter. This composition may crystallise or unmix when it is really melted. In tests r²SCAN-D3 lowered the potential's resting cells by 20 to 75 meV/atom, so the potential's structures are approximate.", "check_against_measurements": "None of these values has been checked against measurements.", "atoms_in_the_cell": {"Ge": 29, "Se": 35, "Te": 15}, "shows_crystalline_order": false, "formation_energy_ev_per_atom": -0.108, "r2scan_gap_ev": 0.677, "r2scan_gap_without_tail_states_ev": 1.343, "hse06_gap_ev": 1.042, "hse06_gap_without_tail_states_ev": 1.765, "relaxation": {"converged": true, "steps": 18, "energy_change_ev": -2.866, "largest_force_left_ev_per_angstrom": 0.049}, "structure_from_the_learned_potential": {"cubic_cell_side_angstrom": 13.529, "positions_angstrom": {"Ge": [[13.143, 8.908, 1.321], [4.298, 5.646, 6.311], [4.27, 7.017, 12.151], [3.176, 6.946, 2.227], [7.144, 6.759, 8.153], [8.324, 3.085, 12.678], [5.971, 0.531, 12.966], [0.909, 7.235, 7.096], [2.856, 10.357, 13.321], [8.627, 6.518, 11.415], [6.49, 11.978, 5.536], [2.848, 11.824, 5.611], [12.865, 6.456, 11.881], [10.726, 9.332, 12.061], [10.955, 7.741, 8.808], [13.035, 0.083, 5.342], [12.707, 3.864, 5.643], [13.413, 10.144, 4.943], [6.118, 9.167, 0.789], [2.22, 2.123, 6.503], [1.146, 3.48, 0.21], [2.333, 0.84, 10.874], [9.962, 11.983, 4.714], [9.829, 0.778, 10.97], [7.647, 4.548, 4.799], [6.753, 0.433, 10.591], [4.88, 12.396, 1.971], [2.392, 4.417, 9.194], [10.178, 2.107, 4.256]], "Se": [[8.51, 12.354, 10.595], [11.58, 11.037, 6.231], [4.017, 10.11, 2.076], [8.903, 5.267, 13.402], [12.107, 9.401, 10.103], [8.419, 8.873, 11.759], [4.913, 9.513, 12.093], [5.375, 6.724, 0.881], [6.894, 9.979, 4.275], [1.015, 11.927, 3.78], [0.415, 1.327, 0.965], [6.25, 2.76, 0.226], [8.49, 13.003, 6.271], [7.839, 2.301, 4.004], [12.073, 6.943, 6.835], [1.401, 9.552, 6.716], [5.213, 7.688, 7.099], [9.062, 10.229, 3.393], [12.907, 8.244, 3.592], [10.887, 0.073, 3.164], [11.777, 0.675, 9.687], [5.353, 4.978, 4.283], [9.991, 1.495, 13.245], [0.609, 3.24, 8.131], [6.539, 6.006, 10.393], [8.181, 2.529, 10.264], [12.588, 4.434, 13.215], [7.048, 12.526, 0.98], [11.099, 2.067, 6.455], [0.709, 2.176, 4.428], [4.445, 3.95, 8.014], [11.32, 7.697, 0.221], [10.595, 5.787, 10.177], [13.111, 11.231, 0.866], [2.048, 5.891, 5.472]], "Te": [[5.332, 11.238, 7.811], [13.357, 0.683, 11.946], [11.256, 4.229, 3.071], [1.365, 13.236, 7.444], [10.835, 11.596, 13.265], [4.766, 0.139, 4.32], [8.736, 8.809, 7.966], [3.442, 13.513, 13.448], [5.121, 0.36, 8.539], [1.663, 7.719, 0.035], [2.881, 3.466, 11.657], [9.339, 6.132, 3.641], [1.846, 6.95, 9.501], [8.199, 4.534, 7.307], [2.487, 4.3, 2.244]]}}, "structure_relaxed_by_dft": {"cubic_cell_side_angstrom": 13.529, "positions_angstrom": {"Ge": [[13.442, 9.47, 1.431], [4.286, 5.89, 6.541], [4.381, 6.852, 12.182], [3.526, 6.768, 2.26], [7.152, 6.782, 8.342], [8.373, 2.878, 12.599], [5.872, 0.523, 12.536], [0.891, 7.349, 7.3], [2.639, 10.034, 12.973], [8.797, 6.264, 11.505], [6.414, 11.92, 5.649], [2.968, 11.642, 5.485], [13.189, 6.466, 12.268], [10.782, 9.193, 12.303], [11.0, 7.667, 8.962], [13.014, 0.088, 5.547], [12.69, 3.928, 5.618], [13.307, 10.094, 5.02], [5.935, 9.437, 0.597], [2.201, 2.202, 6.419], [1.467, 3.404, 0.323], [1.949, 1.039, 10.482], [9.846, 12.017, 4.541], [10.079, 0.556, 10.802], [7.635, 4.82, 4.854], [6.961, 0.512, 10.32], [4.183, 12.767, 1.484], [2.29, 4.428, 9.227], [9.98, 2.276, 4.448]], "Se": [[8.57, 12.316, 10.193], [11.291, 10.834, 6.055], [3.729, 10.258, 1.717], [9.056, 4.984, 13.467], [12.084, 9.342, 10.279], [8.545, 8.547, 11.888], [4.818, 9.341, 11.802], [5.648, 6.832, 0.852], [7.011, 9.835, 4.63], [0.784, 11.958, 3.895], [1.13, 1.174, 0.91], [6.143, 2.784, 13.343], [8.458, 13.005, 6.192], [7.653, 2.584, 4.091], [12.114, 6.812, 7.009], [1.038, 9.712, 7.067], [5.129, 7.851, 7.63], [8.553, 10.665, 3.058], [13.208, 8.239, 3.619], [10.769, 0.316, 3.274], [11.982, 0.29, 9.633], [5.429, 5.683, 4.443], [10.002, 1.245, 13.136], [0.576, 3.189, 8.159], [6.707, 5.794, 10.52], [8.477, 2.489, 10.174], [12.882, 4.292, 13.388], [6.593, 12.609, 0.706], [10.865, 2.452, 6.611], [0.564, 2.12, 4.476], [4.462, 4.136, 8.176], [11.672, 7.785, 0.476], [10.729, 5.682, 10.261], [11.937, 11.5, 1.71], [2.091, 6.076, 5.639]], "Te": [[5.242, 11.409, 7.968], [13.463, 0.498, 12.16], [11.13, 4.211, 3.021], [1.679, 13.164, 7.33], [10.275, 11.487, 13.289], [4.783, 13.444, 4.289], [8.824, 8.676, 7.93], [3.623, 12.954, 11.922], [5.282, 0.634, 8.313], [1.961, 7.363, 0.08], [3.052, 3.412, 11.544], [9.482, 6.309, 3.778], [1.804, 6.933, 9.682], [7.881, 4.516, 7.381], [3.094, 4.105, 2.165]]}}, "run_times": ["a learned potential's quench at 0.5 K/ps in LAMMPS, 4 melts to a run, 4 runs (399 to 401 atoms): 4,554 to 7,206 s each on 4 vCPUs (AMD EPYC, Intel Xeon).", "a learned potential's quench of 6 small cells in LAMMPS (79 atoms): 229 s on 4 vCPUs (AMD EPYC).", "r²SCAN-D3 relaxation, 6 runs (79 to 80 atoms): 132 to 393 s each on 16 vCPUs (AMD EPYC).", "r²SCAN-D3 single point, 6 runs (79 to 80 atoms): 10 to 17 s each on 16 vCPUs (AMD EPYC, Intel Xeon).", "HSE06 single point, 6 runs (79 to 80 atoms): 30 to 57 s each on 16 vCPUs (AMD EPYC, Intel Xeon)."]}